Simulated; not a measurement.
{"material": "P2₁3 FeSi(110) on F-43m AlP(110)", "family": "junctions of semiconductors and insulators", "design": {"substrate": "AlP", "film": "FeSi", "fit": 1}, "method": "One abrupt interface between two stoichiometric slabs in vacuum, at 0 K, with the film strained to the substrate. Indices are on the axes of each space group's standard setting. Each crystal was relaxed beforehand in r²SCAN+rVV10 in VASP. The learned potential PET-MAD ranked its faces and endings, and with D3 chose the arrangement, and but for magnetic metals and some other magnets set the film's thinning and inner displacements and each slab's far face, which DFT holds as they are. r²SCAN+rVV10 in our DFT code (PAW, 480 eV, dipole correction) relaxed up to 6 Å on each side of the interface, and the same atoms of each slab alone, for up to three pairs of endings. The values are those of the pair with the highest work of separation less the cost of its two cuts, which is the potential's less what the bare slabs gain in DFT. Band edges are those of the unstrained bulk crystals in HSE06, plus any spin–orbit shift from r²SCAN in VASP, lined up by the atoms' potentials in each slab's middle, and followed to the interface along any field there.", "check_against_measurements": {"summary": "The valence offsets were compared with published measurements on 103 pairs, whatever face was measured, and the conduction offsets on 40, many of them derived from measured gaps. They were 0.91 and 0.93 eV off (root mean square). Half of the valence offsets were within 0.38 eV, but 19 missed by over 1 eV, and the worst by 3.9 eV. Sorted afterwards, those with a face that is said to be made neutral by a partly filled plane, or with a warning of a field, did no better than predicting no change, and those with a gap of over 6 eV were about 1.2 eV off. The work and the dipole are unchecked. About a fifth of the library was added after this comparison: most of its magnets, ordered alloys and semimetals, every crystal of over 24 atoms, and those with Pr, Nd or a noble gas.", "properties": {"valence offset": {"bar": "missed, with a mean error in a change of 0.92 eV, against a bar of 0.35 and 1.76 for predicting no change", "least_change_taken_as_resolved": "0.95 eV"}, "conduction offset": {"bar": "missed, with a mean error in a change of 0.70 eV, against a bar of 0.35 and 1.42 for predicting no change", "least_change_taken_as_resolved": "0.95 eV"}}}, "known_limit": "Our DFT code often warns that a k-mesh, which is shifted off Γ, lacks the crystal's symmetry. For 107 bulk crystals with that warning, the HSE06 gaps were within 0.1 eV of VASP's. Its effect on the slabs is untested.", "warnings": ["FeSi is taken to have no magnetic order, and so has no spin here, whether or not r²SCAN would give it a moment.", "Nothing tests how far the two crystals would react in time, or whether this interface could be grown. Other faces, endings or oxygen contents can give very different values."], "caution": "Some of these results are doubtful; see the notes after them.", "substrate": {"formula": "AlP", "space_group": "F-43m", "lattice_lengths_A": [5.464, 5.464, 5.464], "face": "(110)", "cells_in_the_ending": 1, "outer_planes_before_relaxing": "AlP, AlP at 1.9 Å", "on_the_relaxed_bare_face": "each element's outermost atom lies at a depth of 0.0 Å for P and 0.6 Å for Al", "hse06_gap_eV": 2.27, "r2scan_rvv10_gap_without_spin_orbit_coupling_eV": 1.86, "spin_orbit_coupling_included": false, "bare_ionisation_energy_eV": 6.29, "bare_electron_affinity_eV": 4.02}, "film": {"formula": "FeSi", "space_group": "P2_13", "lattice_lengths_A": [4.399, 4.399, 4.399], "face": "(110)", "cells_in_the_ending": 1, "outer_planes_before_relaxing": "Si, FeSi at 0.6 Å, Fe₂ at 1.3 Å, FeSi at 2.1 Å", "on_the_relaxed_bare_face": "each element's outermost atom lies at a depth of 0.0 Å for Si and 0.6 Å for Fe", "note": "The lattice lengths are the unstrained crystal's, and the bare levels the strained film's.", "hse06_gap_eV": 1.46, "r2scan_rvv10_gap_without_spin_orbit_coupling_eV": 0.33, "spin_orbit_coupling_included": false, "bare_ionisation_energy_eV": 5.97, "bare_electron_affinity_eV": 4.51}, "fit": "3 cells of FeSi(110) on 4 of AlP(110), with [1-11] along [1-10], in 84.4 Å² and 272 atoms; the film is strained by +1.4% and +1.4% in the plane and −0.8% along its normal", "values": {"valence_offset_eV": 1.19, "conduction_offset_eV": 0.38, "work_of_separation_J_per_m2": 2.09, "shortest_distance_across_A": 2.26, "interface_dipole_eV": 0.87, "alignment": "staggered (type II), with the lower conduction edge in AlP and the higher valence edge in FeSi"}, "standard_errors": {}, "definitions": {"valence_offset_eV": "The film's valence edge less the substrate's.", "conduction_offset_eV": "The film's conduction edge less the substrate's.", "work_of_separation_J_per_m2": "The energy to part the interface into two relaxed slabs, with the film still strained.", "shortest_distance_across_A": "The shortest distance between an atom of the substrate and one of the film.", "interface_dipole_eV": "How far joining raises the film's levels against the substrate's, from where a common vacuum level puts them."}, "search": ["the learned potential PET-MAD, with D3's dispersion, relaxed 32 placings, and has a work of separation of 2.28 J/m² for this one", "AlP ends, before relaxing and in one cell of its face, in AlP, AlP at 1.9 Å", "FeSi ends, before relaxing and in one cell of its face, in Si, FeSi at 0.6 Å, Fe₂ at 1.3 Å, FeSi at 2.1 Å", "FeSi is chiral, and the search may have laid it in either hand"], "other_endings": [], "bonding": "shortest distance across 2.26 Å (Si–P, the film's atom first); contacts within 1.17 times their covalent radii and 0.7 Å of both atoms' shortest: Si–P 5.9 per nm² at 2.26–2.48 Å, Fe–P 9.5 per nm² at 2.29–2.49 Å, Fe–Al 9.5 per nm² at 2.30–2.58 Å, Si–Al 7.1 per nm² at 2.51–2.71 Å", "structure": {"cell_A": [[7.727, 0.0, 0.0], [0.0, 10.927, 0.0], [0.0, 0.0, 56.0]], "symbols": "Al P Al P Al P Al P Al P Al P Al P Al P Al P Al P Al P Al P Al P Al P Al P Al P Al P Al P Al P Al P Al P Al P Al P Al P Al P Al P Al P Al P Al P Al P Al P Al P Al P Al P Al P Al P Al P Al P Al P Al P Si Fe Si Fe Fe Fe Si Si Si Fe Si Fe Fe Fe Si Si Si Fe Si Fe Fe Fe Si Si Si Fe Si Fe Fe Fe Si Si Si Fe Si Fe Fe Fe Si Si Si Fe Si Fe Fe Fe Si Si Si Fe Si Fe Fe Fe Si Si Si Fe Si Fe Fe Fe Si Si Si Fe Si Fe Fe Fe Si Si Si Fe Si Fe Fe Fe Si Si Si Fe Si Fe Fe Fe Si Si Si Fe Si Fe Fe Fe Si Si Si Fe Si Fe Fe Fe Si Si Si Fe Si Fe Fe Fe Si Si Si Fe Si Fe Fe Fe Si Si Si Fe Si Fe Fe Fe Si Si Si Fe Si Fe Fe Fe Si Si Si Fe Si Fe Fe Fe Si Si Si Fe Si Fe Fe Fe Si Si Si Fe Si Fe Fe Fe Si Si Si Fe Si Fe Fe Fe Si Si Si Fe Si Fe Fe Fe Si Si Si Fe Si Fe Fe Fe Si Si Si Fe Si Fe Fe Fe Si Si", "substrate_atoms": 80, "positions_from_the_learned_potential_A": [[1.93, 2.33, 7.22], [7.72, 1.22, 6.61], [7.73, 0.0, 8.63], [1.93, 4.1, 8.73], [1.93, 2.72, 10.67], [0.0, 1.34, 10.63], [0.0, 0.0, 12.57], [1.93, 4.1, 12.57], [1.93, 2.73, 14.51], [0.0, 1.37, 14.51], [0.0, 0.0, 16.44], [1.93, 4.1, 16.44], [1.93, 2.73, 18.37], [0.0, 1.37, 18.37], [0.01, 0.03, 20.31], [1.93, 4.14, 20.28], [1.99, 2.86, 22.23], [0.08, 1.48, 22.21], [0.69, 0.52, 24.24], [1.76, 4.24, 24.28], [1.93, 7.79, 7.22], [7.72, 6.69, 6.61], [7.73, 5.47, 8.63], [1.93, 9.56, 8.73], [1.93, 8.18, 10.67], [0.0, 6.81, 10.63], [0.0, 5.46, 12.57], [1.93, 9.56, 12.57], [1.93, 8.2, 14.51], [0.0, 6.83, 14.51], [0.0, 5.46, 16.44], [1.93, 9.56, 16.44], [1.93, 8.2, 18.37], [0.0, 6.83, 18.37], [7.68, 5.42, 20.25], [1.91, 9.58, 20.25], [1.8, 8.01, 21.98], [7.62, 6.67, 22.23], [7.52, 5.7, 24.44], [1.68, 9.34, 23.86], [5.79, 2.33, 7.22], [3.86, 1.22, 6.61], [3.86, 0.0, 8.63], [5.79, 4.1, 8.73], [5.8, 2.72, 10.67], [3.86, 1.34, 10.63], [3.86, 0.0, 12.57], [5.8, 4.1, 12.57], [5.8, 2.73, 14.51], [3.86, 1.37, 14.51], [3.86, 0.0, 16.44], [5.8, 4.1, 16.44], [5.8, 2.73, 18.37], [3.86, 1.37, 18.37], [3.85, 0.01, 20.35], [5.79, 4.04, 20.31], [5.82, 2.69, 22.25], [3.84, 1.39, 22.32], [3.51, 1.06, 24.68], [5.75, 3.98, 24.22], [5.79, 7.79, 7.22], [3.86, 6.69, 6.61], [3.86, 5.47, 8.63], [5.79, 9.56, 8.73], [5.8, 8.18, 10.67], [3.86, 6.81, 10.63], [3.86, 5.46, 12.57], [5.8, 9.56, 12.57], [5.8, 8.2, 14.51], [3.86, 6.83, 14.51], [3.86, 5.46, 16.44], [5.8, 9.56, 16.44], [5.8, 8.2, 18.37], [3.86, 6.83, 18.37], [3.9, 5.41, 20.19], [5.81, 9.59, 20.41], [5.83, 8.2, 22.37], [3.87, 6.93, 21.96], [3.88, 5.61, 23.78], [5.89, 8.62, 24.8], [5.98, 8.22, 49.39], [1.68, 2.43, 48.82], [0.87, 0.29, 48.78], [1.74, 9.12, 48.18], [6.81, 9.96, 48.03], [2.81, 0.46, 47.28], [7.71, 7.8, 47.52], [0.92, 1.99, 46.75], [0.88, 10.15, 46.39], [6.8, 0.57, 45.83], [6.07, 9.35, 45.82], [6.82, 7.27, 45.11], [1.66, 0.89, 44.95], [0.26, 9.59, 44.28], [2.54, 9.59, 44.28], [6.05, 0.15, 43.72], [6.06, 8.36, 43.3], [1.67, 2.38, 42.74], [0.91, 0.24, 42.74], [1.66, 9.09, 42.04], [6.82, 10.01, 41.9], [2.85, 0.48, 41.19], [7.69, 7.76, 41.2], [0.9, 1.98, 40.64], [0.91, 10.18, 40.22], [6.82, 0.56, 39.66], [6.06, 9.35, 39.65], [6.81, 7.27, 38.95], [1.67, 0.9, 38.81], [0.27, 9.59, 38.11], [2.54, 9.58, 38.12], [6.05, 0.15, 37.55], [6.06, 8.36, 37.13], [1.67, 2.38, 36.57], [0.91, 0.24, 36.56], [1.66, 9.09, 35.87], [6.82, 10.01, 35.73], [2.85, 0.48, 35.02], [7.69, 7.76, 35.03], [0.9, 1.98, 34.46], [0.91, 10.18, 34.04], [6.82, 0.56, 33.48], [6.06, 9.35, 33.48], [6.81, 7.27, 32.78], [1.67, 0.9, 32.64], [0.27, 9.59, 31.93], [2.54, 9.58, 31.94], [6.05, 0.15, 31.38], [6.06, 8.36, 30.96], [1.66, 2.39, 30.4], [0.91, 0.24, 30.4], [1.67, 9.1, 29.69], [6.83, 10.0, 29.56], [2.82, 0.49, 28.88], [7.72, 7.77, 28.85], [0.92, 1.97, 28.3], [0.9, 10.17, 27.86], [6.82, 0.58, 27.37], [6.07, 9.36, 27.35], [4.27, 0.05, 26.68], [1.64, 0.87, 26.4], [0.12, 9.65, 25.7], [2.63, 9.66, 25.87], [6.03, 0.16, 25.31], [0.83, 4.58, 49.39], [4.25, 9.72, 48.82], [3.45, 7.58, 48.78], [4.32, 5.48, 48.18], [1.65, 6.32, 48.03], [5.39, 7.74, 47.28], [2.56, 4.16, 47.52], [3.49, 9.27, 46.75], [3.46, 6.51, 46.39], [1.65, 7.85, 45.83], [0.92, 5.71, 45.82], [1.67, 3.63, 45.11], [4.24, 8.18, 44.95], [2.84, 5.95, 44.28], [5.11, 5.95, 44.28], [0.9, 7.44, 43.72], [0.91, 4.71, 43.3], [4.24, 9.67, 42.74], [3.49, 7.53, 42.74], [4.24, 5.45, 42.04], [1.67, 6.37, 41.9], [5.42, 7.77, 41.19], [2.54, 4.12, 41.2], [3.47, 9.26, 40.64], [3.48, 6.53, 40.22], [1.67, 7.85, 39.66], [0.91, 5.7, 39.65], [1.66, 3.63, 38.95], [4.25, 8.19, 38.81], [2.85, 5.95, 38.11], [5.12, 5.94, 38.12], [0.9, 7.44, 37.55], [0.91, 4.71, 37.13], [4.24, 9.67, 36.57], [3.49, 7.53, 36.56], [4.24, 5.45, 35.87], [1.67, 6.37, 35.73], [5.42, 7.77, 35.02], [2.54, 4.12, 35.03], [3.47, 9.26, 34.46], [3.48, 6.53, 34.04], [1.67, 7.85, 33.48], [0.91, 5.7, 33.48], [1.66, 3.63, 32.78], [4.25, 8.19, 32.64], [2.85, 5.95, 31.93], [5.12, 5.94, 31.94], [0.9, 7.44, 31.38], [0.91, 4.71, 30.96], [4.25, 9.66, 30.4], [3.48, 7.53, 30.4], [4.25, 5.46, 29.72], [1.67, 6.36, 29.55], [5.48, 7.74, 28.84], [2.53, 4.15, 28.89], [3.52, 9.28, 28.3], [3.48, 6.56, 27.92], [1.71, 7.87, 27.34], [0.85, 5.7, 27.24], [6.92, 7.3, 26.31], [4.32, 8.21, 26.45], [2.8, 5.89, 25.77], [5.03, 6.04, 26.04], [1.28, 7.56, 25.24], [3.4, 0.94, 49.39], [6.83, 6.08, 48.82], [6.02, 3.94, 48.78], [6.89, 1.84, 48.18], [4.23, 2.68, 48.03], [0.23, 4.1, 47.28], [5.14, 0.52, 47.52], [6.07, 5.63, 46.75], [6.03, 2.86, 46.39], [4.22, 4.21, 45.83], [3.5, 2.06, 45.82], [4.24, 10.91, 45.11], [6.81, 4.53, 44.95], [5.42, 2.3, 44.28], [7.69, 2.31, 44.28], [3.47, 3.8, 43.72], [3.48, 1.07, 43.3], [6.82, 6.02, 42.74], [6.06, 3.88, 42.74], [6.81, 1.81, 42.04], [4.25, 2.72, 41.9], [0.27, 4.13, 41.19], [5.12, 0.48, 41.2], [6.05, 5.62, 40.64], [6.06, 2.89, 40.22], [4.24, 4.2, 39.66], [3.49, 2.06, 39.65], [4.24, 10.91, 38.95], [6.82, 4.55, 38.81], [5.42, 2.3, 38.11], [7.69, 2.3, 38.12], [3.47, 3.8, 37.55], [3.48, 1.07, 37.13], [6.82, 6.02, 36.57], [6.06, 3.88, 36.56], [6.81, 1.81, 35.87], [4.25, 2.72, 35.73], [0.27, 4.13, 35.02], [5.12, 0.48, 35.03], [6.05, 5.62, 34.46], [6.06, 2.89, 34.04], [4.24, 4.2, 33.48], [3.49, 2.06, 33.48], [4.24, 10.91, 32.78], [6.82, 4.55, 32.64], [5.42, 2.3, 31.93], [7.69, 2.3, 31.94], [3.47, 3.8, 31.38], [3.48, 1.07, 30.96], [6.83, 6.02, 30.4], [6.06, 3.89, 30.41], [6.82, 1.81, 29.72], [4.24, 2.72, 29.57], [0.26, 4.14, 28.82], [5.11, 0.49, 28.9], [6.09, 5.58, 28.32], [6.03, 2.89, 27.93], [4.26, 4.23, 27.42], [3.43, 2.06, 27.35], [1.64, 3.67, 26.55], [6.72, 4.51, 26.4], [5.4, 2.34, 25.78], [7.66, 2.33, 25.99], [3.61, 3.65, 25.43]], "relaxed_positions_A": [[1.93, 2.33, 7.22], [7.72, 1.22, 6.61], [7.73, 0.0, 8.63], [1.93, 4.1, 8.73], [1.93, 2.72, 10.67], [0.0, 1.34, 10.63], [0.0, 0.0, 12.57], [1.93, 4.1, 12.57], [1.93, 2.73, 14.51], [0.0, 1.37, 14.51], [0.0, 0.0, 16.44], [1.93, 4.1, 16.44], [1.93, 2.73, 18.37], [0.0, 1.37, 18.37], [0.01, 0.02, 20.31], [1.94, 4.15, 20.27], [1.99, 2.89, 22.24], [0.09, 1.48, 22.18], [0.63, 0.53, 24.24], [1.78, 4.29, 24.29], [1.93, 7.79, 7.22], [7.72, 6.69, 6.61], [7.73, 5.47, 8.63], [1.93, 9.56, 8.73], [1.93, 8.18, 10.67], [0.0, 6.81, 10.63], [0.0, 5.46, 12.57], [1.93, 9.56, 12.57], [1.93, 8.2, 14.51], [0.0, 6.83, 14.51], [0.0, 5.46, 16.44], [1.93, 9.56, 16.44], [1.93, 8.2, 18.37], [0.0, 6.83, 18.37], [7.68, 5.42, 20.27], [1.92, 9.57, 20.26], [1.83, 8.03, 22.03], [7.64, 6.69, 22.24], [7.49, 5.71, 24.46], [1.7, 9.38, 23.89], [5.79, 2.33, 7.22], [3.86, 1.22, 6.61], [3.86, 0.0, 8.63], [5.79, 4.1, 8.73], [5.8, 2.72, 10.67], [3.86, 1.34, 10.63], [3.86, 0.0, 12.57], [5.8, 4.1, 12.57], [5.8, 2.73, 14.51], [3.86, 1.37, 14.51], [3.86, 0.0, 16.44], [5.8, 4.1, 16.44], [5.8, 2.73, 18.37], [3.86, 1.37, 18.37], [3.86, 0.01, 20.36], [5.79, 4.03, 20.31], [5.8, 2.69, 22.27], [3.81, 1.38, 22.33], [3.54, 1.0, 24.71], [5.75, 4.0, 24.23], [5.79, 7.79, 7.22], [3.86, 6.69, 6.61], [3.86, 5.47, 8.63], [5.79, 9.56, 8.73], [5.8, 8.18, 10.67], [3.86, 6.81, 10.63], [3.86, 5.46, 12.57], [5.8, 9.56, 12.57], [5.8, 8.2, 14.51], [3.86, 6.83, 14.51], [3.86, 5.46, 16.44], [5.8, 9.56, 16.44], [5.8, 8.2, 18.37], [3.86, 6.83, 18.37], [3.91, 5.42, 20.21], [5.81, 9.58, 20.4], [5.85, 8.22, 22.39], [3.9, 6.94, 21.97], [3.88, 5.61, 23.79], [5.85, 8.66, 24.84], [5.98, 8.2, 49.44], [1.68, 2.41, 48.87], [0.87, 0.27, 48.83], [1.75, 9.1, 48.23], [6.81, 9.94, 48.08], [2.81, 0.43, 47.33], [7.72, 7.78, 47.57], [0.92, 1.96, 46.81], [0.88, 10.13, 46.44], [6.8, 0.55, 45.88], [6.08, 9.32, 45.87], [6.82, 7.25, 45.16], [1.66, 0.87, 45.01], [0.27, 9.56, 44.33], [2.54, 9.57, 44.33], [6.05, 0.13, 43.78], [6.06, 8.33, 43.36], [1.67, 2.36, 42.8], [0.92, 0.22, 42.79], [1.67, 9.07, 42.09], [6.83, 9.99, 41.95], [2.85, 0.46, 41.25], [7.7, 7.74, 41.26], [0.9, 1.95, 40.69], [0.91, 10.15, 40.27], [6.82, 0.54, 39.71], [6.07, 9.32, 39.7], [6.82, 7.25, 39.01], [1.68, 0.88, 38.87], [0.27, 9.57, 38.16], [2.55, 9.56, 38.17], [6.05, 0.13, 37.6], [6.06, 8.33, 37.18], [1.67, 2.36, 36.62], [0.92, 0.22, 36.62], [1.67, 9.07, 35.92], [6.83, 9.99, 35.78], [2.85, 0.46, 35.07], [7.7, 7.74, 35.08], [0.9, 1.95, 34.52], [0.91, 10.15, 34.1], [6.82, 0.54, 33.54], [6.07, 9.32, 33.53], [6.82, 7.25, 32.83], [1.68, 0.88, 32.69], [0.27, 9.57, 31.99], [2.55, 9.56, 31.99], [6.05, 0.13, 31.43], [6.06, 8.33, 31.01], [1.67, 2.37, 30.44], [0.91, 0.21, 30.45], [1.68, 9.08, 29.74], [6.84, 9.97, 29.6], [2.82, 0.47, 28.92], [7.72, 7.74, 28.89], [0.92, 1.95, 28.35], [0.92, 10.15, 27.91], [6.83, 0.57, 27.41], [6.07, 9.34, 27.38], [4.27, 0.03, 26.72], [1.63, 0.87, 26.44], [0.14, 9.66, 25.75], [2.62, 9.64, 25.93], [6.03, 0.14, 25.31], [0.83, 4.56, 49.44], [4.26, 9.7, 48.87], [3.45, 7.55, 48.83], [4.32, 5.46, 48.23], [1.66, 6.29, 48.08], [5.39, 7.72, 47.33], [2.57, 4.14, 47.57], [3.5, 9.25, 46.81], [3.46, 6.48, 46.44], [1.65, 7.83, 45.88], [0.92, 5.68, 45.87], [1.67, 3.6, 45.16], [4.24, 8.15, 45.01], [2.84, 5.92, 44.33], [5.12, 5.92, 44.33], [0.9, 7.42, 43.78], [0.91, 4.69, 43.36], [4.24, 9.64, 42.8], [3.49, 7.5, 42.79], [4.24, 5.43, 42.09], [1.68, 6.34, 41.95], [5.43, 7.74, 41.25], [2.55, 4.1, 41.26], [3.48, 9.24, 40.69], [3.48, 6.51, 40.27], [1.67, 7.82, 39.71], [0.92, 5.68, 39.7], [1.67, 3.61, 39.01], [4.25, 8.16, 38.87], [2.85, 5.92, 38.16], [5.12, 5.92, 38.17], [0.9, 7.42, 37.6], [0.91, 4.69, 37.18], [4.24, 9.64, 36.62], [3.49, 7.5, 36.62], [4.24, 5.43, 35.92], [1.68, 6.34, 35.78], [5.43, 7.74, 35.07], [2.55, 4.1, 35.08], [3.48, 9.24, 34.52], [3.48, 6.51, 34.1], [1.67, 7.82, 33.54], [0.92, 5.68, 33.53], [1.67, 3.61, 32.83], [4.25, 8.16, 32.69], [2.85, 5.92, 31.99], [5.12, 5.92, 31.99], [0.9, 7.42, 31.43], [0.91, 4.69, 31.01], [4.25, 9.65, 30.44], [3.48, 7.5, 30.45], [4.25, 5.44, 29.77], [1.66, 6.33, 29.6], [5.46, 7.73, 28.88], [2.53, 4.13, 28.92], [3.52, 9.26, 28.34], [3.48, 6.54, 27.96], [1.74, 7.86, 27.39], [0.85, 5.71, 27.28], [6.87, 7.29, 26.37], [4.31, 8.2, 26.49], [2.78, 5.89, 25.8], [5.03, 6.03, 26.07], [1.24, 7.56, 25.29], [3.41, 0.91, 49.44], [6.83, 6.05, 48.87], [6.03, 3.91, 48.83], [6.9, 1.81, 48.23], [4.23, 2.65, 48.08], [0.24, 4.08, 47.33], [5.14, 0.49, 47.57], [6.07, 5.6, 46.81], [6.03, 2.84, 46.44], [4.23, 4.19, 45.88], [3.5, 2.04, 45.87], [4.25, 10.89, 45.16], [6.82, 4.51, 45.01], [5.42, 2.28, 44.33], [7.69, 2.28, 44.33], [3.48, 3.77, 43.78], [3.48, 1.05, 43.36], [6.82, 6.0, 42.8], [6.07, 3.86, 42.79], [6.82, 1.78, 42.09], [4.25, 2.7, 41.95], [0.27, 4.1, 41.25], [5.12, 0.45, 41.26], [6.05, 5.59, 40.69], [6.06, 2.87, 40.27], [4.24, 4.18, 39.71], [3.49, 2.04, 39.7], [4.24, 10.89, 39.01], [6.83, 4.52, 38.87], [5.43, 2.28, 38.16], [7.7, 2.28, 38.17], [3.48, 3.77, 37.6], [3.48, 1.05, 37.18], [6.82, 6.0, 36.62], [6.07, 3.86, 36.62], [6.82, 1.78, 35.92], [4.25, 2.7, 35.78], [0.27, 4.1, 35.07], [5.12, 0.45, 35.08], [6.05, 5.59, 34.52], [6.06, 2.87, 34.1], [4.24, 4.18, 33.54], [3.49, 2.04, 33.53], [4.24, 10.89, 32.83], [6.83, 4.52, 32.69], [5.43, 2.28, 31.99], [7.7, 2.28, 31.99], [3.48, 3.77, 31.43], [3.48, 1.05, 31.01], [6.83, 6.0, 30.44], [6.06, 3.86, 30.46], [6.82, 1.79, 29.76], [4.24, 2.7, 29.61], [0.26, 4.11, 28.87], [5.12, 0.46, 28.94], [6.08, 5.57, 28.36], [6.03, 2.87, 27.97], [4.25, 4.21, 27.44], [3.43, 2.04, 27.38], [1.64, 3.66, 26.58], [6.72, 4.5, 26.46], [5.39, 2.33, 25.79], [7.66, 2.33, 26.02], [3.61, 3.63, 25.44]], "largest_force_eV_per_A": 0.046}, "notes_on_the_results": {"warnings": ["Alone, the slab of FeSi has states deep in its gap, as a face that isn't fully reconstructed does. Its bare levels, the dipole and the work may therefore be far from a real surface's, and so may the line-up where the crystals hardly bond.", "The joined cell has next to no gap in r²SCAN, so the offsets depend on how the states there are filled.", "The crystals have begun to react or mix, and the values include that. These atoms have lost at least half of their shortest bonds to their own crystal, and are bonded to the other: 1 Al of AlP (from P to Fe) and 1 P of AlP (from Al to Fe)."]}, "run_times": ["structure search with the learned potential PET-MAD and D3 (272 atoms): 587 s on 16 vCPUs (AMD EPYC).", "r²SCAN+rVV10 potentials and edges of a bulk crystal in our DFT code, 2 runs (2 to 8 atoms): 6 to 12 s each on 16 vCPUs (AMD EPYC).", "HSE06 band edges of a bulk crystal in our DFT code, 2 runs (2 to 8 atoms): 4 to 10 s each on 16 vCPUs (AMD EPYC).", "r²SCAN+rVV10 relaxation of a slab in our DFT code, 3 runs (80 to 272 atoms): 47 to 806 s each on 16 vCPUs (AMD EPYC).", "r²SCAN+rVV10 single point of a slab in our DFT code, 3 runs (80 to 272 atoms): 19 to 583 s each on 16 vCPUs (AMD EPYC)."]}